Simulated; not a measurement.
{"formula": "FrSnS3", "space_group": "P-1", "property": "effective masses", "method": {"name": "r²SCAN+rVV10 without spin–orbit coupling or phonons, as the bare bands' conductivity masses, averaged over each edge's carriers at 300 K", "program": "The DFT code and BoltzTraP2 26.3.1"}, "notes": ["A carrier's mass is the harmonic mean over directions.", "The distance to the next band is the least at one k-point, among the states within 0.1 eV of the edge.", "Coordinates of k are in the reciprocal axes of the conventional cell.", "The remaining notes are on the crystal's structure and ground state.", "Nearly all the compounds of Fr from which the hull is built are copies of like elements' compounds, so a missing competing phase is likelier than usual.", "The gap in r²SCAN+rVV10 is typically 20 to 30% too narrow, by our tests."], "caution": "Some of these results are doubtful; see the notes after them.", "structure": {"cell": {"a": 6.831, "b": 7.164, "c": 7.698, "alpha": 93.82, "beta": 115.42, "gamma": 109.34}, "sites": [["Fr", "2i", 0.2316, 0.179, 0.3724], ["Sn", "2i", 0.2238, 0.5148, 0.9263], ["S", "2i", 0.1685, 0.6063, 0.6054], ["S", "2i", 0.2159, 0.6964, 0.1998], ["S", "2i", 0.344, 0.2312, 0.9495]], "relaxed_in": "r²SCAN+rVV10", "starting_structure": "a guess, made by putting other elements into another crystal's structure, with its cell estimated from like compounds, by learned potentials and a fit to DFT's volumes"}, "values": {"electron_mass_mₑ": 0.92, "electron_masses_by_direction_mₑ": {"at 20° from c": 0.48, "at 10° from a": 1.1, "at 13° from the normal to the ac plane": 4.2}, "electron_density_of_states_mass_mₑ": 1.2, "effective_density_of_conduction_states_at_300_K_per_cm3": 3.5e+19, "conduction_bottom_at": "zone-boundary point k = (0, 0.5, 0)", "distance_to_the_next_conduction_band_eV": 0.49, "hole_mass_mₑ": 5.0, "hole_masses_by_direction_mₑ": {"at 22° from the normal to the bc plane": 2.6, "at 17° from [11−1]": 5.8, "at 14° from [1−1−1]": 22}, "hole_density_of_states_mass_mₑ": 7.7, "effective_density_of_valence_states_at_300_K_per_cm3": 5.4e+20, "valence_top_at": "zone-boundary point k = (0, 0, 0.5)", "distance_to_the_next_valence_band_eV": 0.21}, "ground_state": {"method": "r²SCAN+rVV10", "program": "dft", "energy_above_hull_meV_per_atom": 0, "magnetic_order": "none"}, "notes_on_the_results": {"on_the_method": {"known_error": "We have no test on bands as narrow as its holes', whose masses depend strongly on the functional, and whose real carriers often hop as small polarons, while in our tests the electrons' masses of 12 semiconductors were 8% off HSE06's."}}, "run_times": {"this_property": ["r²SCAN+rVV10 single point with band energies, 5 runs (10 atoms, 36 k-points): from 17 s (bands at 92 k-points) to 28 s (bands at 320 k-points) on 16 vCPUs (Intel Xeon), summing to 2.0 min.", "BoltzTraP2, band interpolation and Boltzmann transport (10 atoms, 5 bands, 609 irreducible k-points): 6 s on 4 vCPUs (AMD EPYC).", "Together these used 32 vCPU-minutes."]}}